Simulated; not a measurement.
{"film": "amorphous In–Ga oxide (In:Ga = 1:1)", "defect": "one F in place of an O", "series": "F atoms in place of O in amorphous In–Ga oxide (In:Ga = 1:1), from site to site", "method": "Plane-wave PAW DFT in our DFT code, at the one k-point (¼, ¼, ¼) and at the film's own fixed lattice. r²SCAN found the structures, with the middle of a smooth cutoff at 330 eV in the searches and then at 540 eV. HSE06, DD-PBE0 and HISS are single points at those structures, at 510 eV. DD-PBE0 has 1/ε∞ = 0.275 of exact exchange, by the film's calculated ε∞, and HISS is a double range-separated hybrid. An even number of electrons was relaxed without spin, and then tested for a lower magnetic state in r²SCAN, but not in the hybrids. \"HSE06, relaxed\" is no single point, but has each structure converged again in HSE06. At each charge DFT relaxed starting structures about the site. Where a first round of those gave a form of the wanted sort, with an even number of electrons, a learned potential proposed more. The lowest form of that sort was taken, which needn't be the lowest in the cell. Where hops were searched, it then settled, step by step, into any lower minimum that it reaches with its charge kept, either over less than 0.2 eV or, if that minimum is no hop away, by a way no higher than its lowest hop. The film wasn't annealed about it. At +1 it's the ion F⁻ at the chosen O's site, or within 2.5 Å of it. At −1, r²SCAN searched for a form that traps two further electrons on metals, of which one lies within 4.2 Å of that site or of the ion. Where there is none, or the level (+1/−1) lies over the conduction edge, it's a shallow donor as far as this search shows, and any such trap is at most metastable. Its starts had the ion at or beside its site, so that form and level are for an ion that has had no time to diffuse away. Parting into a neutral vacancy and a distant ion is often lower, and is estimated apart, where both were calculated. That adds the vacancy's formation energy to that of the added ion that is its cell's lowest in r²SCAN, with no interaction or barrier. Charge 0 wasn't searched, since all three traps of one electron that we tested gave it to the band in a larger cell. A hop moves the defect by over 1.5 Å, or changes which anions are bonded to each other. It keeps its charge all the way, and in r²SCAN has a barrier back of at least 0.15 eV. Ways on which the charge leaves for a band weren't aimed at, and don't count. A move of under 2.5 Å counts only if the ion both loses a metal and gains one. Changing places with an O was hardly searched. A hop may only cross the void that it's in, and leaving that can take several times as much, so the lowest doesn't show how mobile it is. Its hops were aimed at places between the film's atoms. Most leave its own site vacant, though an O may move in. Those by way of a second vacancy, which may be far lower, weren't searched. A hop's barrier is r²SCAN's highest saddle over the start, with no zero-point energy or correction for images. Where it has several, those within 0.1 eV of that one were tested too, and some lower ones, as where its prefactor is large. Its rate adds the waiting time over any of them that lengthens the wait by a quarter or more in some method. An untested one may still be the slowest. A rate is along that one way, and counts no time in any minimum but the start. A hop's end may fall further. A single hop may be undone, so these aren't the activation energies of diffusion. Climbing-image nudged elastic bands (NEBs) ran towards the likeliest neighbouring minima. A saddle was sought at each hump, and any that converged was relaxed down both sides, until saddles, or NEBs with no hump, joined the two ends, or a few rounds had run. The lowest hops found are given, with each sort of end in turn. Rates are from harmonic transition-state theory with quantum modes and no thermal expansion, times Skodje and Truhlar's tunnelling factor for a parabolic barrier. A prefactor is one saddle's rate divided by exp(−barrier/kT), so it includes the zero-point energy, which the barrier leaves out. Every method's rate has r²SCAN's prefactor, in which any other mode within 15 cm⁻¹ of zero counts as 15. The modes are the whole cell's, at the lower cutoff. Structures and charges are r²SCAN's. A way that was still unjoined after a few rounds of NEBs was dropped, unless those put it under every joined hop, in which case more were run. In, Ga and Zn count as bonded to O, F or N within 2.65, 2.35 and 2.5 Å, and to Cl within 0.35 more. Two anions are bonded within 2.1 Å, or 2.3 with Cl. A metal's count of O leaves out an added O₂. Its bond to O is broken or made if it passes that length by 0.15 Å on both sides.", "film's_making": "The film is modelled by 8 cubic, periodic and stoichiometric cells of 180 atoms, with no surface and no hydrogen of their own. A learned potential cooled each from a melt, at 10 K/ps from 1,900 to 700 K, at no pressure. r²SCAN relaxed the cells to zero pressure, though a cube keeps a shear stress of about 1 GPa, and aged them: it put a vacancy (neutral, and +2) or a proton at each O, or a hydride beside each metal atom, relaxed, undid that and relaxed again, and kept any form that was over 0.04 eV lower with no O–O or metal–metal bond. A wider search can still find lower ones. A sputtered or ALD film isn't made so, and its structure may differ.", "known_errors": "At 14 sites of seven such defects in two compositions, r²SCAN's search was repeated with about twice the starts and paths. Two, of F and Cl in an O's place, found lower starts and hadn't ended. Of the others' 14 lowest barriers, eight stayed within 0.05 eV, and six fell, by 3 to 23%, so a lower hop is often missed. Converged again in cells four times as large, in r²SCAN at the lower cutoff, 13 barriers moved by 0.06 eV (root mean square; 4% of their mean), and one of them by about 20%. Another, which moves 26 atoms, didn't converge there. At the same structures, 94 r²SCAN barriers, none of them O₂'s, differed in VASP by 0.05 eV (root mean square; 4% of their mean), and the oxide ion's by 9%. Against the RPA at the same structures, 131 barriers of F, Cl, N₂ and the oxide ion differed by 8% in r²SCAN, 4% in HSE06, 5% in DD-PBE0 and 14% in HISS (root mean squares, over their mean of 1.3 eV). These defects' prefactors weren't tested, and nor was the harmonic approximation.", "lab_check": "We know of no measured barrier or rate that is surely this defect's, so these values are unchecked.", "cell": {"atoms": "In36 Ga36 O108", "side_Å": 13.21, "film's_density_g/cm³": 6.02}, "site": "cell 5, site 125 (InGa2), an O that was chosen at random, apart from its cell's others", "charges": [{"charge": "+1", "start": {"it_is": "a fluoride ion", "its_anions": [{"atom": "F", "its_metals_(and_how_many_O_each_has)": "Ga at 1.97 Å (3 O), Ga at 1.97 Å (3 O), In at 2.47 Å (4 O)", "Bader_charge_e": -0.8}]}, "search": "18 relaxations at neighbouring places, 18 NEBs and 15 saddles, some of which may be the same", "hops": [{"hop": "F moves to another place", "its_move_Å": 3.71, "its_metals": {"kept": "In", "lost": "Ga2", "gained": "InGa"}, "from_its_site_at_the_start_and_the_end_Å": [0.1, 3.6], "an_O_ends_within_1_Å_of_where_it_was": false, "saddles_on_the_way": 5, "film's_change": {"furthest_move": "F by 3.71 Å", "move_over_0.5_Å": "1 F, 2 O and 1 Ga", "bonds_broken": "1 In–O", "bonds_made": "5 Ga–O"}, "saddle": {"its_unstable_mode_moves_most": "F", "its_anions": [{"atom": "F", "its_metals_(and_how_many_O_each_has)": "Ga at 1.99 Å (4 O), In at 2.04 Å (4 O)", "Bader_charge_e": -0.79}], "atoms_within_3.5_Å_of_the_moving_F_xyz": "F 0.00 0.00 0.00; Ga -0.19 -1.52 1.27; In 0.99 1.26 -1.27; O -1.98 -0.99 1.19; O 0.88 -2.37 0.02; O -0.57 2.42 -0.55; O 0.78 -0.61 2.56; O 2.68 0.06 -0.90; O -2.28 -0.27 -1.97; Ga -3.02 -0.70 -0.38; Ga 2.58 -1.90 -0.60; Ga -2.62 0.62 1.91", "imaginary_wavenumber_cm⁻¹": 72}, "end": {"it_is": "a fluoride ion", "its_anions": [{"atom": "F", "its_metals_(and_how_many_O_each_has)": "Ga at 2.01 Å (4 O), In at 2.20 Å (5 O), In at 2.29 Å (4 O)", "Bader_charge_e": -0.8}]}, "end_over_the_start_eV": {"r²SCAN": 0.71, "HSE06": 0.87, "DD-PBE0": 0.91, "HISS": 1.16, "HSE06, relaxed": 0.87}, "barrier_eV": {"r²SCAN": 1.97, "HSE06": 2.02, "DD-PBE0": 2.06, "HISS": 2.33, "HSE06, relaxed": 2.01}, "barrier's_range_across_methods": {"eV": 0.36, "percent_of_their_mean": 17}, "zero-point_change_eV": -0.03, "rates": {"100 °C": {"prefactor_THz": 6.8, "log10_of_the_rate_per_second": {"r²SCAN": -13.8, "HSE06": -14.4, "DD-PBE0": -15.0, "HISS": -18.6, "HSE06, relaxed": -14.3}, "range_in_decades": 4.8}, "250 °C": {"prefactor_THz": 5.8, "log10_of_the_rate_per_second": {"r²SCAN": -6.3, "HSE06": -6.7, "DD-PBE0": -7.1, "HISS": -9.7, "HSE06, relaxed": -6.6}, "range_in_decades": 3.4}, "400 °C": {"prefactor_THz": 5.3, "log10_of_the_rate_per_second": {"r²SCAN": -2.1, "HSE06": -2.4, "DD-PBE0": -2.7, "HISS": -4.7, "HSE06, relaxed": -2.3}, "range_in_decades": 2.7}}}], "barriers_of_the_other_hops_that_were_found,_in_r²SCAN_at_the_lower_cutoff_eV": [2.19, 2.66, 3.42]}], "note_on_the_runs": "A run of rough relaxations has up to four, with the time of all and the steps of the longest.", "run_times": ["rough r²SCAN relaxations of a search, in our DFT code, 5 runs (180 atoms): 582 to 1,230 s each on 4 vCPUs (AMD EPYC, Intel Xeon).", "rough r²SCAN bands, with their saddles and descents, in our DFT code, 18 runs (180 atoms): 359 to 3,526 s each on 4 vCPUs (AMD EPYC, Intel Xeon).", "r²SCAN saddle search and single point, in our DFT code (180 atoms): 330 s on 8 vCPUs (AMD EPYC).", "single points in HSE06, DD-PBE0, HISS, with the search for lower states, in our DFT code, 2 runs (180 atoms): 1,101 to 1,368 s each on 16 vCPUs (Intel Xeon).", "HSE06 saddle search and single point, in our DFT code (180 atoms): 929 s on 16 vCPUs (AMD EPYC).", "r²SCAN relaxation and single point, in our DFT code (180 atoms): 272 s on 8 vCPUs (AMD EPYC).", "HSE06 relaxation and single point, in our DFT code (180 atoms): 1,308 s on 16 vCPUs (Intel Xeon).", "the whole cell's rough r²SCAN force constants, by finite differences, in our DFT code, 2 runs (180 atoms): 248 to 262 s each on one H100."]}